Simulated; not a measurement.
{"material": "Cmce P(010) on C2/m HgCdO₂(11-1)", "family": "junctions of semiconductors and insulators", "design": {"substrate": "HgCdO2", "film": "P", "fit": 1}, "method": "One abrupt interface between two stoichiometric slabs in vacuum, at 0 K, with the film strained to the substrate. Each crystal was relaxed beforehand in r²SCAN+rVV10 in VASP. The learned potential PET-MAD ranked its faces and endings, and with D3 chose the arrangement, and but for a ferromagnet set the film's thinning and inner displacements and each slab's far face, which DFT holds as they are. r²SCAN+rVV10 in our DFT code (PAW, 480 eV, dipole correction) relaxed up to 6 Å on each side of the interface, and the same atoms of each slab alone, for up to three pairs of endings. The values are those of the pair with the highest work of separation less what its two cuts cost in the potential. Band edges are those of the unstrained bulk crystals in HSE06, plus any spin–orbit shift from r²SCAN in VASP, lined up by the atoms' potentials in each slab's middle, and followed to the interface along any field there.", "check_against_measurements": {"summary": "The valence offsets were compared with published measurements on 103 pairs, whatever face was measured, and the conduction offsets on 40, many of them derived from measured gaps. They were 0.91 and 0.93 eV off (root mean square). Half of the valence offsets were within 0.38 eV, but 19 missed by over 1 eV, and the worst by 3.9 eV. Sorted afterwards, those with a face that is said to be made neutral by a partly filled plane, or with a warning of a field, did no better than predicting no change, and those with a gap of over 6 eV were about 1.2 eV off. The work and the dipole are unchecked. About a fifth of the library was added after this comparison: most of its magnets, ordered alloys and semimetals, every crystal of over 24 atoms, and those with Pr, Nd or a noble gas.", "properties": {"valence offset": {"bar": "missed, with a mean error in a change of 0.92 eV, against a bar of 0.35 and 1.76 for predicting no change", "least_change_taken_as_resolved": "0.95 eV"}, "conduction offset": {"bar": "missed, with a mean error in a change of 0.70 eV, against a bar of 0.35 and 1.42 for predicting no change", "least_change_taken_as_resolved": "0.95 eV"}}}, "warnings": ["Nothing tests whether the two crystals would react, or whether this interface could be grown. Other faces, endings or oxygen contents can give very different values."], "caution": "Some of these results are doubtful; see the notes after them.", "substrate": {"formula": "HgCdO2", "space_group": "C2/m", "lattice_lengths_A": [6.019, 3.463, 6.466], "face": "(11-1)", "cells_in_the_ending": 1, "outer_planes_before_relaxing": "O, HgCd at 0.6 Å, O at 1.1 Å, O at 2.8 Å", "hse06_gap_eV": 1.85, "spin_orbit_coupling_included": true, "bare_ionisation_energy_eV": 6.23, "bare_electron_affinity_eV": 4.38}, "film": {"formula": "P", "space_group": "Cmce", "lattice_lengths_A": [3.287, 10.659, 4.484], "face": "(010)", "cells_in_the_ending": 1, "outer_planes_before_relaxing": "P₂, P₂ at 2.1 Å", "hse06_gap_eV": 0.39, "spin_orbit_coupling_included": false, "bare_ionisation_energy_eV": 4.52, "bare_electron_affinity_eV": 4.13}, "fit": "5 cells of P(010) on 3 of HgCdO₂(11-1), with [20-1] along [101], in 69.1 Å² and 196 atoms; the film is strained by −1.8% and −4.5% in the plane and +1.1% along its normal", "values": {"valence_offset_eV": 1.24, "conduction_offset_eV": -0.22, "work_of_separation_J_per_m2": 0.64, "shortest_distance_across_A": 1.51, "interface_dipole_eV": -0.47, "alignment": "straddling (type I), with the lower conduction edge in P and the higher valence edge in P"}, "standard_errors": {}, "definitions": {"valence_offset_eV": "The film's valence edge less the substrate's.", "conduction_offset_eV": "The film's conduction edge less the substrate's.", "work_of_separation_J_per_m2": "The energy to part the interface into two relaxed slabs, with the film still strained.", "shortest_distance_across_A": "The shortest distance between an atom of the substrate and one of the film.", "interface_dipole_eV": "How far joining raises the film's levels against the substrate's, from where a common vacuum level puts them."}, "search": ["the learned potential PET-MAD, with D3's dispersion, relaxed 32 placings, and has a work of separation of 0.68 J/m² for this one", "HgCdO₂ ends, before relaxing and in one cell of its face, in O, HgCd at 0.6 Å, O at 1.1 Å, O at 2.8 Å", "P ends, before relaxing and in one cell of its face, in P₂, P₂ at 2.1 Å"], "other_endings": [], "bonding": "shortest distance across 1.51 Å (P–O, the film's atom first); contacts within 1.17 times their covalent radii and 0.7 Å of both atoms' shortest: P–O 1.4 per nm² at 1.51 Å", "structure": {"cell_A": [[-3.817, 6.635, 0.0], [-6.599, -6.635, 0.0], [0.0, 0.0, 60.48]], "symbols": "O Hg Cd O O Hg Cd O O Hg Cd O O Hg Cd O O Hg Cd O O Hg Cd O O Hg Cd O O Hg Cd O O Hg Cd O O Hg Cd O O Hg Cd O O Hg Cd O O Hg Cd O O Hg Cd O O Hg Cd O O Hg Cd O O Hg Cd O O Hg Cd O O Hg Cd O O Hg Cd O O Hg Cd O O Hg Cd O O Hg Cd O O Hg Cd O P P P P P P P P P P P P P P P P P P P P P P P P P P P P P P P P P P P P P P P P P P P P P P P P P P P P P P P P P P P P P P P P P P P P P P P P P P P P P P P P P P P P P P P P P P P P P P P P P P P P", "substrate_atoms": 96, "positions_from_the_learned_potential_A": [[-5.1, 5.25, 6.9], [-4.9, 0.54, 7.27], [-3.01, -2.68, 7.4], [-5.07, 2.47, 7.7], [-3.0, -2.49, 9.67], [-3.17, -0.59, 10.14], [-5.08, 2.71, 10.06], [-6.82, 1.31, 10.61], [-5.08, 3.07, 12.34], [-5.25, 4.97, 12.9], [-6.82, 1.65, 12.9], [-5.08, 0.24, 13.47], [-6.81, 2.07, 15.17], [-3.16, -2.66, 15.74], [-5.07, 0.66, 15.74], [-3.33, -0.76, 16.3], [-5.06, 1.08, 18.01], [-5.23, 2.98, 18.57], [-3.33, -0.34, 18.57], [-5.4, 4.88, 19.13], [-6.79, 0.08, 20.84], [-6.96, 1.99, 21.4], [-1.58, -1.33, 21.4], [-3.32, -2.75, 21.96], [-1.58, -0.99, 23.7], [-5.23, 0.93, 24.19], [-3.33, -2.38, 24.21], [-5.42, 2.83, 24.69], [-3.33, -2.09, 26.58], [-6.93, 0.17, 26.82], [-5.39, 3.12, 26.9], [-3.63, 1.81, 27.43], [-8.23, -1.39, 6.9], [-1.43, 0.54, 7.27], [-3.35, 3.95, 7.4], [-1.59, 2.47, 7.7], [-3.34, 4.14, 9.67], [-3.52, 6.04, 10.14], [-1.61, 2.71, 10.06], [-3.35, 1.31, 10.61], [-8.21, -3.57, 12.34], [-8.38, -1.67, 12.9], [-3.34, 1.65, 12.9], [-1.61, 0.24, 13.47], [-3.34, 2.07, 15.17], [-3.51, 3.97, 15.74], [-1.6, 0.66, 15.74], [-3.68, 5.88, 16.3], [-1.59, 1.08, 18.01], [-1.76, 2.98, 18.57], [-3.67, 6.3, 18.57], [-8.53, -1.75, 19.13], [-3.32, 0.08, 20.84], [-3.49, 1.99, 21.4], [-8.52, -1.33, 21.4], [-3.66, 3.89, 21.96], [-8.53, -0.95, 23.68], [-1.76, 0.91, 24.17], [-3.65, 4.25, 24.2], [-1.94, 2.81, 24.65], [-3.67, 4.53, 26.52], [-3.49, -0.14, 27.03], [-1.87, 3.14, 26.92], [-6.7, -4.9, 27.43], [-4.76, -1.39, 6.9], [-8.38, 0.54, 7.27], [-6.48, -2.68, 7.4], [-4.72, -4.16, 7.7], [-6.47, -2.49, 9.67], [-6.65, -0.59, 10.14], [-4.74, -3.92, 10.06], [-6.48, -5.33, 10.61], [-4.74, -3.57, 12.34], [-4.91, -1.67, 12.9], [-6.47, -4.98, 12.9], [-8.55, 0.24, 13.47], [-6.46, -4.56, 15.17], [-6.63, -2.66, 15.74], [-8.54, 0.66, 15.74], [-6.8, -0.76, 16.3], [-8.54, 1.08, 18.01], [-4.89, -3.65, 18.57], [-6.8, -0.34, 18.57], [-5.06, -1.75, 19.13], [-10.26, 0.08, 20.84], [-6.62, -4.65, 21.4], [-5.05, -1.33, 21.4], [-6.79, -2.75, 21.96], [-5.04, -0.96, 23.69], [-8.68, 0.94, 24.22], [-6.79, -2.37, 24.26], [-5.02, -3.81, 24.74], [-6.84, -2.06, 26.55], [-3.76, 6.45, 26.95], [-5.14, -3.38, 26.98], [-7.0, 2.74, 28.75], [-8.17, -3.37, 53.58], [-8.96, -1.37, 53.58], [-1.88, 2.62, 51.46], [-3.93, 1.93, 51.46], [-3.0, 3.9, 48.23], [-7.55, -2.05, 48.23], [-3.31, 3.25, 46.09], [-2.52, 1.24, 46.08], [-8.18, -3.4, 42.84], [-8.97, -1.39, 42.84], [-1.89, 2.59, 40.7], [-3.94, 1.9, 40.7], [-3.0, 3.9, 37.45], [-7.55, -2.05, 37.45], [-3.31, 3.25, 35.31], [-2.52, 1.24, 35.31], [-8.14, -3.32, 32.02], [-8.89, -1.29, 32.06], [-1.89, 2.65, 29.91], [-3.95, 1.92, 30.04], [-3.45, -0.72, 53.58], [-4.24, 1.29, 53.58], [-3.76, -1.36, 51.46], [-5.81, -2.05, 51.46], [-4.88, -0.08, 48.23], [-2.82, 0.6, 48.23], [-5.19, -0.73, 46.09], [-4.39, -2.74, 46.08], [-3.45, -0.75, 42.84], [-4.25, 1.26, 42.84], [-3.76, -1.39, 40.7], [-5.82, -2.08, 40.7], [-4.88, -0.08, 37.45], [-2.82, 0.6, 37.45], [-5.19, -0.73, 35.31], [-4.39, -2.74, 35.31], [-3.41, -0.63, 32.16], [-4.21, 1.39, 32.2], [-3.74, -1.18, 30.01], [-5.76, -2.02, 29.93], [-5.32, -4.7, 53.58], [-6.12, -2.69, 53.58], [-5.63, -5.34, 51.46], [-1.09, 0.61, 51.46], [-6.75, -4.07, 48.23], [-4.7, -3.38, 48.23], [-7.06, -4.71, 46.09], [-10.09, -0.09, 46.08], [-5.33, -4.73, 42.84], [-6.12, -2.72, 42.84], [-5.64, -5.37, 40.7], [-1.09, 0.58, 40.7], [-6.75, -4.07, 37.45], [-4.7, -3.38, 37.45], [-7.06, -4.71, 35.31], [-10.09, -0.09, 35.31], [-5.3, -4.66, 32.12], [-6.09, -2.64, 32.07], [-5.59, -5.24, 29.98], [-1.04, 0.66, 29.94], [-4.42, 4.59, 53.58], [-1.39, -0.04, 53.58], [-4.73, 3.95, 51.46], [-6.78, 3.26, 51.46], [-2.03, -1.41, 48.23], [-3.79, 5.91, 48.23], [-2.34, -2.05, 46.09], [-5.36, 2.57, 46.08], [-4.42, 4.56, 42.84], [-1.4, -0.06, 42.84], [-4.73, 3.92, 40.7], [-6.79, 3.23, 40.7], [-2.03, -1.41, 37.45], [-3.79, 5.91, 37.45], [-2.34, -2.05, 35.31], [-5.36, 2.57, 35.31], [-4.36, 4.68, 32.08], [-1.35, 0.06, 32.08], [-4.59, 4.02, 29.96], [-6.68, 3.48, 30.04], [-6.29, 0.61, 53.58], [-7.09, 2.62, 53.58], [-6.6, -0.04, 51.46], [-8.66, -0.72, 51.46], [-7.72, 1.24, 48.23], [-5.67, 1.93, 48.23], [-8.03, 0.6, 46.09], [-7.24, -1.41, 46.08], [-6.3, 0.58, 42.84], [-7.09, 2.59, 42.84], [-6.61, -0.06, 40.7], [-8.66, -0.75, 40.7], [-7.72, 1.24, 37.45], [-5.67, 1.93, 37.45], [-8.03, 0.6, 35.31], [-7.24, -1.41, 35.31], [-6.25, 0.65, 32.07], [-7.06, 2.65, 32.08], [-6.53, 0.01, 29.9], [-8.61, -0.63, 29.93]], "relaxed_positions_A": [[-5.1, 5.25, 6.9], [-4.9, 0.54, 7.27], [-3.01, -2.68, 7.4], [-5.07, 2.47, 7.7], [-3.0, -2.49, 9.67], [-3.17, -0.59, 10.14], [-5.08, 2.71, 10.06], [-6.82, 1.31, 10.61], [-5.08, 3.07, 12.34], [-5.25, 4.97, 12.9], [-6.82, 1.65, 12.9], [-5.08, 0.24, 13.47], [-6.81, 2.07, 15.17], [-3.16, -2.66, 15.74], [-5.07, 0.66, 15.74], [-3.33, -0.76, 16.3], [-5.06, 1.08, 18.01], [-5.23, 2.98, 18.57], [-3.33, -0.34, 18.57], [-5.4, 4.88, 19.13], [-6.79, 0.08, 20.84], [-6.96, 1.99, 21.4], [-1.58, -1.33, 21.4], [-3.32, -2.75, 21.96], [-1.58, -0.97, 23.7], [-5.2, 0.93, 24.13], [-3.31, -2.38, 24.21], [-5.39, 2.84, 24.63], [-3.3, -2.16, 26.58], [-6.84, 0.25, 26.77], [-5.4, 3.0, 26.86], [-3.58, 1.76, 27.4], [-8.23, -1.39, 6.9], [-1.43, 0.54, 7.27], [-3.35, 3.95, 7.4], [-1.59, 2.47, 7.7], [-3.34, 4.14, 9.67], [-3.52, 6.04, 10.14], [-1.61, 2.71, 10.06], [-3.35, 1.31, 10.61], [-8.21, -3.57, 12.34], [-8.38, -1.67, 12.9], [-3.34, 1.65, 12.9], [-1.61, 0.24, 13.47], [-3.34, 2.07, 15.17], [-3.51, 3.97, 15.74], [-1.6, 0.66, 15.74], [-3.68, 5.88, 16.3], [-1.59, 1.08, 18.01], [-1.76, 2.98, 18.57], [-3.67, 6.3, 18.57], [-8.53, -1.75, 19.13], [-3.32, 0.08, 20.84], [-3.49, 1.99, 21.4], [-8.52, -1.33, 21.4], [-3.66, 3.89, 21.96], [-8.53, -0.95, 23.68], [-1.75, 0.93, 24.17], [-3.65, 4.26, 24.2], [-1.92, 2.83, 24.66], [-3.71, 4.48, 26.54], [-3.44, -0.2, 27.02], [-1.86, 3.15, 26.91], [-6.67, -4.92, 27.42], [-4.76, -1.39, 6.9], [-8.38, 0.54, 7.27], [-6.48, -2.68, 7.4], [-4.72, -4.16, 7.7], [-6.47, -2.49, 9.67], [-6.65, -0.59, 10.14], [-4.74, -3.92, 10.06], [-6.48, -5.33, 10.61], [-4.74, -3.57, 12.34], [-4.91, -1.67, 12.9], [-6.47, -4.98, 12.9], [-8.55, 0.24, 13.47], [-6.46, -4.56, 15.17], [-6.63, -2.66, 15.74], [-8.54, 0.66, 15.74], [-6.8, -0.76, 16.3], [-8.54, 1.08, 18.01], [-4.89, -3.65, 18.57], [-6.8, -0.34, 18.57], [-5.06, -1.75, 19.13], [-10.26, 0.08, 20.84], [-6.62, -4.65, 21.4], [-5.05, -1.33, 21.4], [-6.79, -2.75, 21.96], [-5.03, -0.98, 23.68], [-8.69, 0.95, 24.19], [-6.79, -2.34, 24.26], [-5.03, -3.78, 24.71], [-6.84, -2.03, 26.57], [-3.78, 6.42, 26.96], [-5.14, -3.39, 26.94], [-7.06, 2.71, 28.89], [-8.12, -3.21, 53.65], [-8.91, -1.2, 53.66], [-1.83, 2.78, 51.53], [-3.88, 2.09, 51.53], [-2.95, 4.06, 48.3], [-7.49, -1.89, 48.3], [-3.26, 3.41, 46.16], [-2.47, 1.4, 46.16], [-8.13, -3.24, 42.91], [-8.92, -1.23, 42.91], [-1.83, 2.75, 40.77], [-3.89, 2.06, 40.77], [-2.95, 4.06, 37.53], [-7.49, -1.89, 37.52], [-3.26, 3.41, 35.38], [-2.47, 1.4, 35.38], [-8.16, -3.29, 32.09], [-8.9, -1.25, 32.1], [-1.9, 2.68, 29.95], [-3.96, 1.97, 30.04], [-3.39, -0.56, 53.65], [-4.19, 1.45, 53.66], [-3.71, -1.2, 51.53], [-5.76, -1.89, 51.53], [-4.83, 0.08, 48.3], [-2.77, 0.76, 48.3], [-5.13, -0.57, 46.16], [-4.34, -2.58, 46.16], [-3.4, -0.59, 42.91], [-4.19, 1.42, 42.91], [-3.71, -1.23, 40.77], [-5.76, -1.92, 40.77], [-4.83, 0.08, 37.53], [-2.77, 0.76, 37.52], [-5.13, -0.57, 35.38], [-4.34, -2.58, 35.38], [-3.41, -0.59, 32.21], [-4.22, 1.43, 32.23], [-3.76, -1.16, 30.05], [-5.78, -2.0, 30.0], [-5.27, -4.54, 53.65], [-6.07, -2.53, 53.66], [-5.58, -5.18, 51.53], [-1.04, 0.77, 51.53], [-6.7, -3.91, 48.3], [-4.65, -3.22, 48.3], [-7.01, -4.55, 46.16], [-10.03, 0.07, 46.16], [-5.28, -4.57, 42.91], [-6.07, -2.56, 42.91], [-5.59, -5.21, 40.77], [-1.04, 0.74, 40.77], [-6.7, -3.91, 37.53], [-4.65, -3.22, 37.52], [-7.01, -4.55, 35.38], [-10.03, 0.07, 35.38], [-5.32, -4.64, 32.16], [-6.1, -2.62, 32.14], [-5.62, -5.21, 30.0], [-1.06, 0.68, 30.0], [-4.36, 4.75, 53.65], [-1.34, 0.12, 53.66], [-4.68, 4.11, 51.53], [-6.73, 3.42, 51.53], [-1.98, -1.25, 48.3], [-3.74, 6.07, 48.3], [-2.29, -1.89, 46.16], [-5.31, 2.73, 46.16], [-4.37, 4.72, 42.91], [-1.35, 0.1, 42.91], [-4.68, 4.08, 40.77], [-6.74, 3.39, 40.77], [-1.98, -1.25, 37.53], [-3.74, 6.07, 37.52], [-2.29, -1.89, 35.38], [-5.31, 2.73, 35.38], [-4.36, 4.73, 32.15], [-1.35, 0.1, 32.15], [-4.62, 4.06, 30.01], [-6.69, 3.51, 30.12], [-6.24, 0.77, 53.65], [-7.04, 2.78, 53.66], [-6.55, 0.12, 51.53], [-8.6, -0.56, 51.53], [-7.67, 1.4, 48.3], [-5.62, 2.09, 48.3], [-7.98, 0.76, 46.16], [-7.19, -1.25, 46.16], [-6.25, 0.74, 42.91], [-7.04, 2.75, 42.91], [-6.56, 0.1, 40.77], [-8.61, -0.59, 40.77], [-7.67, 1.4, 37.53], [-5.62, 2.09, 37.52], [-7.98, 0.76, 35.38], [-7.19, -1.25, 35.38], [-6.25, 0.68, 32.13], [-7.08, 2.68, 32.17], [-6.54, 0.03, 29.96], [-8.62, -0.59, 29.96]], "largest_force_eV_per_A": 0.025}, "notes_on_the_results": {"known_limit": "The crystals have begun to react or mix, which the values include, where atoms have lost at least half of their shortest bonds to their own crystal and are bonded to the other: 1 O of HgCdO₂ (from Hg to P). Our DFT code often warns that a k-mesh, which is shifted off Γ, lacks the crystal's symmetry. For 107 bulk crystals with that warning, the HSE06 gaps were within 0.1 eV of VASP's. Its effect on the slabs is untested.", "warnings": ["r²SCAN all but closes P's gap, so its edges are less sure.", "The interface has rearranged, moving an atom of O in HgCdO₂ by 1.5 Å. The work includes that, and another search could end elsewhere."]}, "run_times": ["structure search with the learned potential PET-MAD and D3 (196 atoms): 390 s on 16 vCPUs (AMD EPYC).", "r²SCAN+rVV10 potentials and edges of a bulk crystal in our DFT code, 2 runs (4 atoms): 4 to 6 s each on 16 vCPUs (AMD EPYC).", "HSE06 band edges of a bulk crystal in our DFT code, 2 runs (4 atoms): 6 to 7 s each on 16 vCPUs (AMD EPYC).", "r²SCAN+rVV10 relaxation of a slab in our DFT code, 3 runs (96 to 196 atoms): 49 to 941 s each on 16 vCPUs (AMD EPYC, Intel Xeon).", "r²SCAN+rVV10 single point of a slab in our DFT code (196 atoms): 208 s on 60 vCPUs (AMD EPYC).", "r²SCAN+rVV10 single point of a slab in our DFT code, 2 runs (96 to 100 atoms): 64 to 110 s each on 16 vCPUs (AMD EPYC)."]}